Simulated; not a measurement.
{"formula": "K2CdBr4", "space_group": "P2_1", "property": "relaxed structure and formation energy", "method": {"name": "r²SCAN+rVV10", "program": "dft"}, "notes": ["A learned potential took the relaxation's first steps, and DFT finished it. No distortion of lower symmetry was looked for, except any that an order of spins or orbitals brings, so the crystal may be unstable against one.", "The hull is built from a list of measured and predicted phases of these elements, in the same method. Most of those were relaxed by a learned potential and then loosely by DFT, which in a few left the potential's cell as it was.", "A label such as K1 counts that element's sites, in the structure's order.", "The formation energy is relative to bcc K, hcp Cd and solid Br₂.", "The gap of a halide in r²SCAN+rVV10 is typically 25 to 35% too narrow, by our tests."], "values": {"formation_energy_eV_per_atom": -1.56, "energy_above_hull_meV_per_atom": 39, "cohesive_energy_eV_per_atom": 2.86, "band_gap_eV": 3.8, "gap_is_direct": true, "least_direct_gap_eV": 3.8, "density_g_per_cm3": 3.56, "volume_Å3_per_atom": 34.0, "magnetic_order": "none", "dimensions_of_bonding": 3, "is_polar": true, "nearest_neighbours_Å": {"Cd–Br": 2.59, "K–Br": 3.27}, "neighbours": {"K1 and K2": "7 Br at 3.27 to 3.41 Å", "Cd": "4 Br (2 at 2.59, 1 at 2.60 and 1 at 2.65 Å) [CdBr₄, with angles of 96 to 121°]", "Br1 and Br2": "1 Cd at 2.59 to 2.65 Å and 4 K at 3.29 to 3.40 Å", "Br3 and Br4": "1 Cd at 2.59 to 2.60 Å and 3 K at 3.27 to 3.41 Å"}, "shortest_distances_of_other_pairs_Å": {"K–Cd": 3.89}, "lowest_mixture_of_other_formulas": [{"formula": "K4CdBr6", "space_group": "R-3c", "share_of_atoms": 0.524, "formation_energy_eV_per_atom": -1.738, "structure_is_by_analogy": true}, {"formula": "KCdBr3", "space_group": "Pnma", "share_of_atoms": 0.476, "formation_energy_eV_per_atom": -1.446, "structure_is_by_analogy": true}], "energy_above_that_mixture_meV_per_atom": 39}, "structure": {"cell": {"a": 7.555, "b": 7.569, "c": 8.744, "beta": 107.83}, "sites": [["K", "2a", 0.2184, 0, 0.0592], ["K", "2a", 0.2469, 0.9916, 0.56], ["Cd", "2a", 0.2421, 0.5283, 0.808], ["Br", "2a", 0.0225, 0.2721, 0.2624], ["Br", "2a", 0.0203, 0.2583, 0.7522], ["Br", "2a", 0.4335, 0.5769, 0.6117], ["Br", "2a", 0.4442, 0.605, 0.0991]], "relaxed_in": "r²SCAN+rVV10", "before_relaxation": {"source": "a guess, made by putting other elements into another crystal's structure, and relaxing or resizing it with learned potentials", "space_group": "P2_1", "cell": {"a": 7.594, "b": 7.689, "c": 8.974, "beta": 108.18}, "sites": [["K", "2a", 0.2131, 0, 0.0552], ["K", "2a", 0.2482, 0.9906, 0.5605], ["Cd", "2a", 0.2484, 0.5289, 0.8082], ["Br", "2a", 0.0175, 0.268, 0.2629], ["Br", "2a", 0.0261, 0.2628, 0.7523], ["Br", "2a", 0.4408, 0.5783, 0.6199], ["Br", "2a", 0.4433, 0.6042, 0.0949]]}}, "notes_on_the_results": {"notes": ["Learned potentials relaxed some other structures of this formula and put them higher, and DFT didn't calculate them, so one may still be lower. The nearest are in space groups P2_1/m and P2_1/c, and are estimated to lie about 5 and 15 meV per atom higher.", "The relaxed crystal is itself among the listed phases, one built by analogy with a form of K₂ZnBr₄.", "No moments survive from a start with parallel spins.", "The band gap is direct, at Γ."], "on_the_method": {"known_error": "On compounds with a large volume per atom in our tests, it missed measured formation enthalpies by 0.06 eV per atom and volumes by 1.7% on average. Its competing phases and elements may have used any of our builds. Put on one zero, their energies agreed within 0.13 meV per atom in nine of ten, but about one magnetic run in fifty ended in another state."}}, "run_times": {"relaxation_and_ground_state": ["The learned potential PET-MAD, first guess at the structure, which DFT may not use (14 atoms): 14 s on 4 vCPUs (AMD EPYC).", "r²SCAN+rVV10 single point, 2 runs (14 atoms): 14 s (3×3×3 k-mesh, spin-polarised) and 14 s (90 k-points) on 16 vCPUs (Intel Xeon).", "r²SCAN+rVV10 relaxation (14 atoms, 3×3×3 k-mesh, 7 steps): 23 s on 16 vCPUs (Intel Xeon).", "r²SCAN+rVV10 single point with band energies (14 atoms, 3×3×3 k-mesh, bands at 73 k-points): 27 s on 16 vCPUs (Intel Xeon).", "r²SCAN+rVV10 single point with band energies (14 atoms, 3×3×3 k-mesh, bands at 5 k-points): 31 s on 4 vCPUs (Intel Xeon).", "Together these used 24 vCPU-minutes."]}}